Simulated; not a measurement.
{"property": "how strain changes a point defect's energies", "host": "β-Si3N4", "formula": "Si3N4", "defect": "Se on a site of N", "symbol": "Se_N", "method": "Plane-wave PAW DFT, in a supercell of 168 sites with one k-point away from Γ, Gaussian smearing of 0.01 eV and no symmetry, at 0 K and without vibrations, dispersion or spin–orbit coupling. Each charge starts from its own lowest site, structure and spin, which a search of many sites, rebonded shapes and random moves had found in r²SCAN and HSE06, without strain. HSE06 relaxed the atoms to 0.005 eV/Å without strain, and to 0.01 at each strain of the series. DD-r²SCAN and r²SCAN each moved the atoms again, without strain. Each method has its own lattice and elastic constants, and its cutoff's middle is 510 eV in HSE06, 570 eV in DD-r²SCAN and 570 eV in r²SCAN. DD-r²SCAN is a dielectric-dependent global hybrid on r²SCAN, whose 24.8% of exact exchange is the inverse of r²SCAN's optical permittivity. Each relaxed cell was searched for lower electronic states. A strained one starts from the unstrained structure and magnetic order, so another form may come lower under strain. Dipoles come from the stress less the perfect supercell's, averaged over the defect's own symmetry. Charged formation energies have Kumagai and Oba's correction, with r²SCAN's static permittivity and its slope in the strain. Their dipoles take the band edge's own slope, in place of the program's estimated offset.", "known_error": "Against measurements, and as a share of their mean size, HSE06 missed the volumes of 12 dopants in Si, Ge, GaAs and diamond by 20% on average, the pressure shifts of 16 levels in Si, Ge, GaAs and InP by 19%, and the traceless dipoles of 6 defects in Si and diamond by 26%, with every clear sign right. Most of those levels' shifts are largely the band's own. No other host was checked, and so no oxide or nitride.", "definitions": "Strain and stress are positive in tension. The conventional cell's a lies along x and its b in the plane of x and y, and tensors are listed as xx, yy, zz, yz, xz and xy. The elastic dipole is minus the formation energy's slope in the strain, with the atoms' chemical potentials fixed. The relaxation volume is that energy's slope in the pressure, where 1 Å³ is 6.24 meV/GPa. It's the crystal's change of volume at a fixed number of sites. An atom's listed neighbours are only its nearest, and may leave out bonds that are over about a tenth longer. A charged defect's values depend on where its electrons go, and have the Fermi level tied to the valence band's top unless they name the conduction band. Where a strain splits either edge, dipoles and slopes take its mean, while the series takes the highest valence state and the lowest conduction one. Under biaxial strain the crystal is a film on the named plane with a free face, and under uniaxial stress a bar along the named direction with free sides, both by linear elasticity. Slopes are for the printed orientation under each equivalent plane or direction. The series takes at each sign the one that lowers the energy most, as if the defect could turn. Each charge is oriented and turned by itself, so the difference of two charges' printed slopes needn't be a level's. The values hold only for the printed form and its copies under the host's symmetry. Any form on an unlike site or along an unlike bond wasn't strained, though it can lie close in energy and have slopes of the other sign.", "notes": ["At the charge -1: The search had doubts of its own about this state, such as a rearranged host or a poor fit to a point charge.", "By the search it can also take the charge +2, at which it wasn't strained."], "host_crystal": {"space_group": "P6_3/m", "a_b_c_Å": {"HSE06": [7.598, 7.598, 2.903], "DD-r²SCAN": [7.566, 7.566, 2.892], "r²SCAN": [7.605, 7.605, 2.906]}, "volume_per_atom_Å3": {"HSE06": 10.36, "DD-r²SCAN": 10.24, "r²SCAN": 10.4}, "bulk_modulus_GPa": {"HSE06": 257, "DD-r²SCAN": 269, "r²SCAN": 254}, "elastic_constants_in_HSE06_GPa": {"C11": 439, "C12": 199, "C13": 116, "C33": 571, "C44": 109, "C66": 120}, "band_gap_eV": {"HSE06": 5.78, "DD-r²SCAN": 7.01, "r²SCAN": 4.99}, "gap_under_pressure_meV_per_GPa": {"HSE06": 13.8, "DD-r²SCAN": 14.1, "r²SCAN": 14.4}, "dipole_to_add_per_unit_charge_for_the_conduction_band_in_HSE06_eV": [-4.3, -4.3, 21.1, 0.0, 0.0, 0.0]}, "states": [{"charge": 1, "net_spin_μB": 0, "structure_in_HSE06": {"point_group_within_0.1_Å": "m", "in_words": "One Se has 3 Si at 2.19 to 2.32 Å, and lies 0.65 Å from a site of N, which in the perfect crystal has 3 neighbours at a mean 1.73 Å. The host's other largest moves are Si by 0.78 Å.", "nearest_atoms_Å": ["Se 0.00 0.00 0.00", "Si -0.63 1.30 -1.65", "Si -0.63 1.30 1.65", "Si -0.44 -2.28 0.00"]}, "Bader_charges_and_volumes_in_HSE06": "Se -1.40 e and 26.0 Å³; the perfect host's N -2.39 e and 15.7 Å³; the perfect host's Si +3.19 e and 3.2 Å³", "elastic_dipole_eV": {"HSE06": [11.7, 23.4, 20.1, 0.0, 0.0, 6.1], "DD-r²SCAN": [11.9, 24.9, 21.0, 0.0, 0.0, 6.4], "r²SCAN": [11.4, 24.2, 20.4, 0.0, 0.0, 6.0]}, "relaxation_volume_Å3": {"HSE06": 11.4, "DD-r²SCAN": 11.4, "r²SCAN": 11.7}, "relaxation_volume_with_the_Fermi_level_at_the_conduction_band_Å3": {"HSE06": 13.6, "DD-r²SCAN": 13.7, "r²SCAN": 14.0}, "slopes_of_the_formation_energy": {"meV_per_%_of_biaxial_strain": {"(0 0 1)": {"HSE06": -269, "DD-r²SCAN": -283, "r²SCAN": -275}}, "meV_per_%_of_strain_under_uniaxial_stress": {"[1 0 0]": {"HSE06": 6, "DD-r²SCAN": 11, "r²SCAN": 11}, "[1 1 0]": {"HSE06": -195, "DD-r²SCAN": -206, "r²SCAN": -199}, "[0 1 0]": {"HSE06": -44, "DD-r²SCAN": -49, "r²SCAN": -50}}}}, {"charge": -1, "net_spin_μB": 0, "structure_in_HSE06": {"point_group_within_0.1_Å": "m", "in_words": "One Se has 2 Si at 2.14 to 2.16 Å, and lies 0.31 Å from a site of N, which in the perfect crystal has 3 neighbours at a mean 1.73 Å. One Si lies between the sites, with 3 N at 1.83 to 1.90 Å. A site of Si, which in the perfect crystal has 4 neighbours at a mean 1.73 Å, is empty, with 1 Se at 1.42 Å and 3 N at 1.84 to 1.87 Å from its middle. The host's other largest moves are N by 0.30 Å and N by 0.30 Å.", "nearest_atoms_Å": ["Si 1.35 0.79 0.00", "Se -1.32 -0.68 0.00", "N -0.20 1.75 0.00", "N 1.04 -0.37 -1.47", "N 1.04 -0.37 1.47", "Si -1.85 -2.75 0.00", "Si -3.21 0.38 0.00"]}, "Bader_charges_and_volumes_in_HSE06": "Se -1.35 e and 22.7 Å³; Si +1.68 e and 12.8 Å³", "elastic_dipole_eV": {"HSE06": [24.6, 26.0, 10.0, 0.0, 0.0, -4.9], "DD-r²SCAN": [26.1, 27.6, 10.5, 0.0, 0.0, -5.2], "r²SCAN": [25.4, 26.7, 10.3, 0.0, 0.0, -5.0]}, "relaxation_volume_Å3": {"HSE06": 12.9, "DD-r²SCAN": 13.0, "r²SCAN": 13.4}, "relaxation_volume_with_the_Fermi_level_at_the_conduction_band_Å3": {"HSE06": 10.6, "DD-r²SCAN": 10.8, "r²SCAN": 11.1}, "slopes_of_the_formation_energy": {"meV_per_%_of_biaxial_strain": {"(0 0 1)": {"HSE06": -465, "DD-r²SCAN": -496, "r²SCAN": -481}}, "meV_per_%_of_strain_under_uniaxial_stress": {"[1 0 0]": {"HSE06": -124, "DD-r²SCAN": -132, "r²SCAN": -130}, "[1 1 0]": {"HSE06": -79, "DD-r²SCAN": -84, "r²SCAN": -81}, "[0 1 0]": {"HSE06": -200, "DD-r²SCAN": -212, "r²SCAN": -205}}}}, {"charge": -3, "net_spin_μB": 0, "structure_in_HSE06": {"point_group_within_0.1_Å": "m", "in_words": "One Se lies between the sites, with 2 Si at 2.31 to 2.37 Å and 2 N at 2.66 to 2.76 Å. A site of N, which in the perfect crystal has 3 neighbours at a mean 1.73 Å, is empty, with 1 Si at 1.20 Å and 2 Si at 1.70 Å from its middle. The host's other largest moves are Si by 0.55 Å.", "nearest_atoms_Å": ["Se 0.52 -1.01 0.00", "Si -1.43 0.22 0.00", "Si 0.11 1.44 -1.51", "Si 0.11 1.44 1.51", "Si 2.49 0.32 0.00", "N 3.16 -1.38 0.00", "N -1.00 -3.31 0.00"]}, "Bader_charges_and_volumes_in_HSE06": "Se -1.28 e and 23.5 Å³", "elastic_dipole_eV": {"HSE06": [-5.1, 0.5, 24.7, 0.0, 0.0, -1.9], "DD-r²SCAN": [-4.4, 1.6, 25.8, 0.0, 0.0, -2.0], "r²SCAN": [-3.4, 2.3, 25.2, 0.0, 0.0, -1.9]}, "relaxation_volume_Å3": {"HSE06": 3.8, "DD-r²SCAN": 4.2, "r²SCAN": 4.7}, "relaxation_volume_with_the_Fermi_level_at_the_conduction_band_Å3": {"HSE06": -2.9, "DD-r²SCAN": -2.6, "r²SCAN": -2.2}, "slopes_of_the_formation_energy": {"meV_per_%_of_biaxial_strain": {"(0 0 1)": {"HSE06": 147, "DD-r²SCAN": 131, "r²SCAN": 110}}, "meV_per_%_of_strain_under_uniaxial_stress": {"[1 0 0]": {"HSE06": 82, "DD-r²SCAN": 80, "r²SCAN": 73}, "[1 1 0]": {"HSE06": 46, "DD-r²SCAN": 41, "r²SCAN": 35}, "[0 1 0]": {"HSE06": -1, "DD-r²SCAN": -8, "r²SCAN": -12}}}}], "levels": [{"transition": "(+1/-1)", "notes": ["These charges' lowest forms are different centres, on unlike sites. So this level and its shifts hold only if the defect can move from one to the other."], "above_the_valence_band_eV": {"HSE06": 3.84, "DD-r²SCAN": 4.47, "r²SCAN": 3.2}, "growth_of_its_distance_from_the_valence_band_meV_per_GPa": {"HSE06": 4, "DD-r²SCAN": 5, "r²SCAN": 5}, "growth_of_its_distance_from_the_conduction_band_meV_per_GPa": {"HSE06": 9, "DD-r²SCAN": 9, "r²SCAN": 9}}, {"transition": "(-1/-3)", "notes": ["These charges' lowest forms are different centres, on unlike sites. So this level and its shifts hold only if the defect can move from one to the other."], "above_the_valence_band_eV": {"HSE06": 4.54, "DD-r²SCAN": 5.2, "r²SCAN": 3.92}, "growth_of_its_distance_from_the_valence_band_meV_per_GPa": {"HSE06": -28, "DD-r²SCAN": -28, "r²SCAN": -27}, "growth_of_its_distance_from_the_conduction_band_meV_per_GPa": {"HSE06": 42, "DD-r²SCAN": 42, "r²SCAN": 42}}], "agreement_of_the_methods": "Each of the defect's volumes and slopes has 3 methods. Of the 22 that aren't close to zero, they agree on every sign, and their range is a median 6% of the largest size. They agree on the order of the charges' volumes.", "series_in_HSE06": {"hydrostatic_pressure": {"volume_change_%": [-1.5, 0.0, 1.5], "pressure_GPa": [3.96, 0.0, -3.74], "band_gap_eV": [5.837, 5.784, 5.731], "charge_+1": {"change_in_formation_energy_meV": [276, 0, -274], "the_same_at_the_conduction_band_meV": [329, 0, -327], "mean_distance_from_Se_to_its_3_nearest_Si_Å": [2.227, 2.234, 2.24]}, "charge_-1": {"change_in_formation_energy_meV": [305, 0, -310], "mean_distance_from_Se_to_its_2_nearest_Si_Å": [2.142, 2.15, 2.158]}, "charge_-3": {"change_in_formation_energy_meV": [78, 0, -96], "mean_distance_from_Se_to_its_2_nearest_Si_Å": [2.335, 2.339, 2.343]}, "(+1/-1)_between_different_centres_above_the_valence_band_eV": [3.855, 3.84, 3.822], "(-1/-3)_between_different_centres_above_the_valence_band_eV": [4.427, 4.54, 4.647]}, "biaxial_strain_on_(0 0 1)": {"strain_%": [-2.0, -1.0, 0.0, 1.0, 2.0], "stress_GPa": [-12.24, -6.02, 0.0, 5.8, 11.34], "volume_change_per_unit_strain": 1.59, "band_gap_eV": [5.433, 5.61, 5.784, 5.918, 5.763], "rise_of_the_valence_top_beyond_its_mean_slope_meV": [2, 1, 0, 1, 4], "charge_+1": {"change_in_formation_energy_meV": [532, 268, 0, -270, -540], "the_same_at_the_conduction_band_meV": [181, 94, 0, -136, -561], "mean_distance_from_Se_to_its_3_nearest_Si_Å": [2.218, 2.226, 2.234, 2.242, 2.251]}, "charge_-1": {"change_in_formation_energy_meV": [881, 453, 0, -473, -965], "mean_distance_from_Se_to_its_2_nearest_Si_Å": [2.126, 2.137, 2.15, 2.163, 2.176]}, "charge_-3": {"change_in_formation_energy_meV": [-343, -162, 0, 142, 254], "mean_distance_from_Se_to_its_2_nearest_Si_Å": [2.319, 2.33, 2.339, 2.347, 2.353]}, "(+1/-1)_between_different_centres_above_the_valence_band_eV": [4.015, 3.933, 3.84, 3.739, 3.628], "(-1/-3)_between_different_centres_above_the_valence_band_eV": [3.928, 4.233, 4.54, 4.848, 5.15], "notes": ["At -2%, the two levels of the charge -1 are in reverse order, so these forms give it no stable range there, though another of its centres might."]}, "uniaxial_stress_along_[1 0 0]_unless_another_is_named": {"strain_%": [-1.0, 0.0, 1.0], "stress_GPa": [-3.38, 0.0, 3.43], "volume_change_per_unit_strain": 0.46, "band_gap_eV": [5.732, 5.784, 5.831], "charge_+1": {"direction": ["[1 0 0]", null, "[1 1 0]"], "change_in_formation_energy_meV": [-4, 0, -193], "the_same_at_the_conduction_band_meV": [-56, 0, -146], "mean_distance_from_Se_to_its_3_nearest_Si_Å": [2.234, 2.234, 2.241]}, "charge_-1": {"direction": ["[1 1 0]", null, "[0 1 0]"], "change_in_formation_energy_meV": [74, 0, -198], "mean_distance_from_Se_to_its_2_nearest_Si_Å": [2.146, 2.15, 2.154]}, "charge_-3": {"direction": ["[1 0 0]", null, "[0 1 0]"], "change_in_formation_energy_meV": [-92, 0, -8], "mean_distance_from_Se_to_its_2_nearest_Si_Å": [2.322, 2.339, 2.331]}, "(+1/-1)_between_different_centres_above_the_valence_band_eV": [3.879, 3.84, 3.838], "(-1/-3)_between_different_centres_above_the_valence_band_eV": [4.457, 4.54, 4.635]}}, "run_times": ["HSE06 relaxation and search for lower states of the perfect supercell, in the DFT code (168 atoms): 25 s on one H200.", "HSE06 relaxation and search for lower states, in the DFT code, 3 runs (168 atoms): 27 to 45 s each on one H100.", "HSE06 relaxations and searches for lower states under strain of the perfect supercell, in the DFT code, 4 runs (168 atoms): 36 to 72 s each on one H200.", "HSE06 relaxations and searches for lower states under strain of the perfect supercell, in the DFT code (168 atoms): 38 s on one H100.", "HSE06 relaxations and searches for lower states under strain, in the DFT code, 3 runs (168 atoms): 154 to 190 s each on one H100.", "DD-r²SCAN relaxation and search for lower states of the perfect supercell, in the DFT code (168 atoms): 33 s on one H100.", "DD-r²SCAN relaxation and search for lower states, in the DFT code, 3 runs (168 atoms): 42 to 43 s each on one H100.", "r²SCAN relaxation and search for lower states of the perfect supercell, in the DFT code (168 atoms): 95 s on 8 vCPUs (AMD EPYC).", "r²SCAN relaxation and search for lower states, in the DFT code, 3 runs (168 atoms): 191 to 234 s each on 8 vCPUs (AMD EPYC, Intel Xeon)."]}